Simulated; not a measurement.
{"material": "amorphous Si₇₈Sr₂₂ oxide", "family": "silicate, aluminate and oxynitride glasses", "design": {"Al": 0, "Mg": 0, "Sr": 22, "La": 0, "Y": 0, "Sc": 0, "Ta": 0, "Ti": 0, "nitrogen": 0}, "nominal_atomic_percent": {"Si": 28.06, "Sr": 7.91, "O": 64.03}, "method": "One small cell of this glass, which a learned potential quenched from the melt. r²SCAN in the DFT code relaxed the atoms without spin, in a cell whose volume the potential had set, and HSE06 was run on the result. A gap lies between a cell's highest filled and lowest empty levels at Γ, so tail and defect states count. The formation energy is from the elements' crystals and O₂ and N₂ molecules, with no correction. The quench is many orders of magnitude faster than any real melt's, and the glass has no hydrogen or pores, so a deposited film may be denser or lighter. This composition may crystallise or unmix when it is really melted.", "check_against_measurements": "None of these values has been checked against measurements.", "atoms_in_the_cell": {"O": 50, "Si": 22, "Sr": 6}, "shows_crystalline_order": false, "formation_energy_ev_per_atom": -3.001, "r2scan_gap_ev": 4.127, "hse06_gap_ev": 5.181, "relaxation": {"converged": true, "steps": 8, "energy_change_ev": -0.162, "largest_force_left_ev_per_angstrom": 0.035}, "structure_from_the_learned_potential": {"cubic_cell_side_angstrom": 10.588, "positions_angstrom": {"O": [[1.594, 7.127, 0.768], [0.694, 3.604, 5.147], [3.258, 3.777, 5.934], [4.553, 10.437, 0.202], [5.833, 9.036, 4.354], [7.48, 6.611, 7.649], [7.901, 0.46, 0.165], [3.586, 7.71, 4.296], [5.392, 7.454, 2.272], [5.911, 3.484, 0.194], [10.1, 8.599, 1.197], [8.799, 0.377, 2.513], [1.711, 6.954, 5.891], [5.982, 6.159, 10.009], [7.775, 0.237, 4.887], [3.965, 9.709, 2.67], [9.275, 0.564, 8.626], [9.975, 7.845, 6.726], [0.743, 0.834, 7.002], [2.466, 9.114, 9.721], [3.474, 6.632, 9.774], [2.581, 3.56, 3.309], [0.816, 1.989, 2.065], [1.919, 9.521, 5.37], [6.091, 0.596, 2.16], [7.551, 9.033, 9.109], [0.098, 5.267, 7.14], [2.37, 1.064, 9.979], [6.69, 0.896, 8.397], [7.059, 8.974, 6.583], [5.064, 2.667, 7.525], [7.844, 2.569, 1.835], [8.914, 4.582, 5.188], [8.424, 4.49, 0.149], [4.096, 0.217, 8.244], [4.606, 5.209, 7.851], [10.371, 0.231, 4.58], [2.745, 3.391, 8.514], [2.345, 3.415, 0.537], [1.207, 7.927, 3.306], [10.088, 6.182, 2.272], [0.439, 2.378, 9.254], [5.481, 0.479, 6.071], [1.211, 7.089, 8.597], [5.256, 7.876, 8.176], [8.776, 8.647, 3.769], [3.589, 1.588, 1.988], [2.178, 1.497, 4.963], [6.888, 4.992, 2.237], [9.574, 2.87, 7.145]], "Si": [[2.101, 7.51, 9.859], [10.083, 4.123, 6.16], [3.409, 10.436, 9.653], [4.715, 8.407, 3.346], [6.512, 9.987, 5.435], [2.293, 2.57, 1.998], [0.398, 7.466, 1.923], [1.998, 2.638, 9.713], [2.042, 8.026, 4.701], [0.564, 6.871, 7.093], [3.885, 3.799, 7.436], [6.884, 8.059, 7.925], [4.535, 0.312, 1.768], [1.132, 0.338, 5.471], [7.815, 0.054, 9.178], [5.302, 1.051, 7.559], [7.559, 0.999, 1.675], [7.201, 3.919, 1.055], [8.987, 10.196, 3.964], [4.86, 6.473, 8.924], [2.222, 3.116, 4.862], [10.302, 1.652, 7.953]], "Sr": [[9.748, 3.932, 2.851], [7.238, 4.386, 8.648], [4.54, 5.373, 1.349], [7.837, 7.06, 1.287], [0.013, 0.214, 0.618], [8.341, 6.952, 5.323]]}}, "structure_relaxed_by_dft": {"cubic_cell_side_angstrom": 10.588, "positions_angstrom": {"O": [[1.619, 7.142, 0.774], [0.71, 3.615, 5.149], [3.245, 3.756, 5.942], [4.572, 10.431, 0.18], [5.808, 9.09, 4.347], [7.475, 6.642, 7.668], [7.885, 0.461, 0.161], [3.591, 7.713, 4.277], [5.432, 7.468, 2.305], [5.933, 3.473, 0.204], [10.137, 8.593, 1.21], [8.771, 0.328, 2.501], [1.725, 6.948, 5.896], [5.969, 6.13, 9.996], [7.776, 0.242, 4.889], [3.955, 9.698, 2.632], [9.242, 0.595, 8.613], [9.984, 7.855, 6.695], [0.707, 0.795, 6.988], [2.487, 9.115, 9.727], [3.466, 6.628, 9.751], [2.586, 3.527, 3.311], [0.81, 1.947, 2.095], [1.909, 9.508, 5.37], [6.081, 0.609, 2.146], [7.527, 9.065, 9.091], [0.122, 5.282, 7.144], [2.391, 1.058, 10.004], [6.663, 0.932, 8.417], [7.025, 8.994, 6.584], [5.053, 2.685, 7.52], [7.867, 2.565, 1.827], [8.941, 4.587, 5.202], [8.446, 4.477, 0.148], [4.081, 0.24, 8.231], [4.59, 5.219, 7.839], [10.359, 0.205, 4.55], [2.751, 3.383, 8.527], [2.309, 3.391, 0.55], [1.197, 7.92, 3.326], [10.12, 6.167, 2.26], [0.454, 2.344, 9.244], [5.481, 0.517, 6.073], [1.186, 7.146, 8.597], [5.237, 7.888, 8.185], [8.753, 8.619, 3.769], [3.577, 1.574, 1.958], [2.149, 1.476, 4.954], [6.932, 4.976, 2.227], [9.612, 2.879, 7.137]], "Si": [[2.104, 7.508, 9.862], [10.112, 4.143, 6.165], [3.416, 10.431, 9.646], [4.718, 8.424, 3.34], [6.5, 10.013, 5.44], [2.273, 2.535, 2.005], [0.421, 7.456, 1.933], [1.999, 2.621, 9.722], [2.049, 8.013, 4.704], [0.563, 6.894, 7.086], [3.877, 3.814, 7.441], [6.861, 8.076, 7.919], [4.542, 0.305, 1.743], [1.105, 0.307, 5.453], [7.791, 0.076, 9.177], [5.293, 1.078, 7.562], [7.56, 1.006, 1.673], [7.222, 3.918, 1.039], [8.963, 10.159, 3.963], [4.854, 6.483, 8.925], [2.213, 3.093, 4.866], [10.301, 1.648, 7.938]], "Sr": [[9.714, 3.952, 2.857], [7.278, 4.424, 8.691], [4.617, 5.369, 1.38], [7.893, 7.084, 1.329], [10.588, 0.181, 0.654], [8.314, 6.934, 5.332]]}}, "run_times": ["a learned potential's quench at 7 K/ps in LAMMPS, 4 melts to a run, 4 runs (398 to 400 atoms): 2,778 to 3,917 s each on 4 vCPUs (AMD EPYC).", "a learned potential's quench of 6 small cells in LAMMPS (78 atoms): 212 s on 4 vCPUs (AMD EPYC).", "r²SCAN relaxation, 6 runs (78 to 81 atoms): 44 to 106 s each on 16 vCPUs (Intel Xeon).", "r²SCAN single point, 6 runs (78 to 81 atoms): 8 to 13 s each on 16 vCPUs (Intel Xeon).", "HSE06 single point, 6 runs (78 to 81 atoms): 23 to 31 s each on 16 vCPUs (Intel Xeon)."]}